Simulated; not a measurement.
{"material": "P4₂/ncm AuI(001) on F-43m GaAs(110)", "family": "junctions of semiconductors and insulators", "design": {"substrate": "GaAs", "film": "AuI", "fit": 1}, "method": "One abrupt interface between two stoichiometric slabs in vacuum, at 0 K, with the film strained to the substrate. Indices are on the axes of each space group's standard setting. Each crystal was relaxed beforehand in r²SCAN+rVV10 in VASP. The learned potential PET-MAD ranked its faces and endings, and with D3 chose the arrangement, and but for magnetic metals and some other magnets set the film's thinning and inner displacements and each slab's far face, which DFT holds as they are. r²SCAN+rVV10 in our DFT code (PAW, 480 eV, dipole correction) relaxed up to 6 Å on each side of the interface, and the same atoms of each slab alone, for up to three pairs of endings. The values are those of the pair with the highest work of separation less the cost of its two cuts, which is the potential's less what the bare slabs gain in DFT. Band edges are those of the unstrained bulk crystals in HSE06, plus any spin–orbit shift from r²SCAN in VASP, lined up by the atoms' potentials in each slab's middle, and followed to the interface along any field there.", "check_against_measurements": {"summary": "The valence offsets were compared with published measurements on 103 pairs, whatever face was measured, and the conduction offsets on 40, many of them derived from measured gaps. They were 0.91 and 0.93 eV off (root mean square). Half of the valence offsets were within 0.38 eV, but 19 missed by over 1 eV, and the worst by 3.9 eV. Sorted afterwards, those with a face that is said to be made neutral by a partly filled plane, or with a warning of a field, did no better than predicting no change, and those with a gap of over 6 eV were about 1.2 eV off. The work and the dipole are unchecked. About a fifth of the library was added after this comparison: most of its magnets, ordered alloys and semimetals, every crystal of over 24 atoms, and those with Pr, Nd or a noble gas.", "properties": {"valence offset": {"bar": "missed, with a mean error in a change of 0.92 eV, against a bar of 0.35 and 1.76 for predicting no change", "least_change_taken_as_resolved": "0.95 eV"}, "conduction offset": {"bar": "missed, with a mean error in a change of 0.70 eV, against a bar of 0.35 and 1.42 for predicting no change", "least_change_taken_as_resolved": "0.95 eV"}}}, "known_limit": "Our DFT code often warns that a k-mesh, which is shifted off Γ, lacks the crystal's symmetry. For 107 bulk crystals with that warning, the HSE06 gaps were within 0.1 eV of VASP's. Its effect on the slabs is untested.", "warnings": ["Nothing tests how far the two crystals would react in time, or whether this interface could be grown. Other faces, endings or oxygen contents can give very different values."], "substrate": {"formula": "GaAs", "space_group": "F-43m", "lattice_lengths_A": [5.65, 5.65, 5.65], "face": "(110)", "cells_in_the_ending": 1, "outer_planes_before_relaxing": "GaAs, GaAs at 2.0 Å", "on_the_relaxed_bare_face": "each element's outermost atom lies at a depth of 0.0 Å for As and 0.7 Å for Ga", "hse06_gap_eV": 1.31, "r2scan_rvv10_gap_without_spin_orbit_coupling_eV": 1.02, "spin_orbit_coupling_included": true, "bare_ionisation_energy_eV": 5.17, "bare_electron_affinity_eV": 3.86}, "film": {"formula": "AuI", "space_group": "P4_2/ncm", "lattice_lengths_A": [4.278, 4.278, 13.999], "face": "(001)", "cells_in_the_ending": 1, "outer_planes_before_relaxing": "I, Au₂ at 2.1 Å", "on_the_relaxed_bare_face": "each element's outermost atom lies at a depth of 0.0 Å for I and 2.2 Å for Au", "note": "The lattice lengths are the unstrained crystal's, and the bare levels the strained film's.", "hse06_gap_eV": 2.1, "r2scan_rvv10_gap_without_spin_orbit_coupling_eV": 1.67, "spin_orbit_coupling_included": true, "bare_ionisation_energy_eV": 5.17, "bare_electron_affinity_eV": 3.07}, "fit": "6 cells of AuI(001) on 5 of GaAs(110), with [120] along [1-11], in 112.9 Å² and 192 atoms; the film is strained by +4.4% and −1.6% in the plane and −1.1% along its normal", "values": {"valence_offset_eV": -0.06, "conduction_offset_eV": 0.74, "work_of_separation_J_per_m2": 0.19, "shortest_distance_across_A": 3.56, "interface_dipole_eV": -0.06, "alignment": "between types I and II, as the two valence edges are nearly level"}, "standard_errors": {}, "definitions": {"valence_offset_eV": "The film's valence edge less the substrate's.", "conduction_offset_eV": "The film's conduction edge less the substrate's.", "work_of_separation_J_per_m2": "The energy to part the interface into two relaxed slabs, with the film still strained.", "shortest_distance_across_A": "The shortest distance between an atom of the substrate and one of the film.", "interface_dipole_eV": "How far joining raises the film's levels against the substrate's, from where a common vacuum level puts them."}, "search": ["the learned potential PET-MAD, with D3's dispersion, relaxed 32 placings, and has a work of separation of 0.17 J/m² for this one", "GaAs ends, before relaxing and in one cell of its face, in GaAs, GaAs at 2.0 Å", "AuI ends, before relaxing and in one cell of its face, in I, Au₂ at 2.1 Å"], "other_endings": [], "bonding": "shortest distance across 3.56 Å (I–As, the film's atom first); contacts within 1.17 times their covalent radii and 0.7 Å of both atoms' shortest: none", "structure": {"cell_A": [[-7.99, 5.65, 0.0], [-3.995, -11.299, 0.0], [0.0, 0.0, 57.6]], "symbols": "Ga As Ga As Ga As Ga As Ga As Ga As Ga As Ga As Ga As Ga As Ga As Ga As Ga As Ga As Ga As Ga As Ga As Ga As Ga As Ga As Ga As Ga As Ga As Ga As Ga As Ga As Ga As Ga As Ga As Ga As Ga As Ga As Ga As Ga As Ga As Ga As Ga As Ga As Ga As Ga As Ga As Ga As Ga As Ga As Ga As Ga As Ga As Ga As Ga As Ga As Ga As Ga As Ga As Ga As Ga As Ga As Ga As Ga As Ga As Ga As I Au Au I I Au Au I I Au Au I I Au Au I I Au Au I I Au Au I I Au Au I I Au Au I I Au Au I I Au Au I I Au Au I I Au Au I I Au Au I I Au Au I I Au Au I I Au Au I I Au Au I I Au Au I", "substrate_atoms": 120, "positions_from_the_learned_potential_A": [[-6.0, -3.23, 7.48], [-8.0, -4.42, 6.81], [-7.99, -5.63, 8.96], [-6.0, -1.4, 9.06], [-5.99, -2.84, 11.06], [-7.99, -4.26, 11.03], [-7.99, -5.65, 13.04], [-5.99, -1.41, 13.04], [-5.99, -2.82, 15.04], [-7.99, -4.24, 15.04], [-7.99, -5.65, 17.04], [-5.99, -1.41, 17.04], [-5.99, -2.82, 19.03], [-7.99, -4.24, 19.03], [-7.99, -5.65, 21.03], [-5.99, -1.41, 21.03], [-5.99, -2.82, 23.03], [-7.99, -4.24, 23.03], [-7.99, -5.66, 25.02], [-5.99, -1.44, 25.04], [-5.99, -2.81, 27.1], [-7.99, -4.23, 27.02], [-7.99, -6.06, 28.61], [-5.98, -1.58, 29.24], [-6.0, 2.42, 7.48], [-8.0, 1.23, 6.81], [-7.99, 0.01, 8.96], [-9.99, -7.05, 9.06], [-5.99, 2.81, 11.06], [-7.99, 1.39, 11.03], [-7.99, 0.0, 13.04], [-9.99, -7.06, 13.04], [-5.99, 2.82, 15.04], [-7.99, 1.41, 15.04], [-7.99, 0.0, 17.04], [-5.99, 4.24, 17.04], [-5.99, 2.82, 19.03], [-7.99, 1.41, 19.03], [-7.99, -0.0, 21.03], [-5.99, 4.24, 21.03], [-5.99, 2.82, 23.03], [-7.99, 1.41, 23.03], [-7.98, -0.02, 25.01], [-5.99, 4.22, 25.04], [-6.0, 2.85, 27.11], [-7.99, 1.42, 27.0], [-7.99, -0.39, 28.6], [-6.0, 4.05, 29.28], [-2.0, -3.23, 7.48], [-4.0, -4.42, 6.81], [-4.0, -5.63, 8.96], [-2.0, -1.4, 9.06], [-2.0, -2.84, 11.06], [-4.0, -4.26, 11.03], [-3.99, -5.65, 13.04], [-2.0, -1.41, 13.04], [-2.0, -2.82, 15.04], [-3.99, -4.24, 15.04], [-3.99, -5.65, 17.04], [-2.0, -1.41, 17.04], [-2.0, -2.82, 19.03], [-3.99, -4.24, 19.03], [-3.99, -5.65, 21.03], [-2.0, -1.41, 21.03], [-2.0, -2.82, 23.03], [-3.99, -4.24, 23.03], [-3.99, -5.66, 25.01], [-1.99, -1.43, 25.03], [-2.0, -2.81, 27.08], [-3.99, -4.23, 27.01], [-3.99, -6.05, 28.6], [-2.0, -1.62, 29.24], [-6.0, -8.88, 7.48], [-4.0, 1.23, 6.81], [-4.0, 0.01, 8.96], [-6.0, -7.05, 9.06], [-5.99, -8.49, 11.06], [-4.0, 1.39, 11.03], [-3.99, 0.0, 13.04], [-5.99, -7.06, 13.04], [-5.99, -8.47, 15.04], [-3.99, 1.41, 15.04], [-3.99, 0.0, 17.04], [-5.99, -7.06, 17.04], [-5.99, -8.47, 19.03], [-3.99, 1.41, 19.03], [-3.99, 0.0, 21.03], [-5.99, -7.06, 21.03], [-5.99, -8.47, 23.03], [-3.99, 1.41, 23.03], [-3.99, -0.01, 25.01], [-5.99, -7.08, 25.04], [-5.99, -8.45, 27.11], [-3.99, 1.43, 27.01], [-3.98, -0.4, 28.57], [-5.98, -7.25, 29.27], [-9.99, -3.23, 7.48], [-4.0, -10.07, 6.81], [-4.0, -11.28, 8.96], [-9.99, -1.4, 9.06], [-9.99, -2.84, 11.06], [-4.0, -9.91, 11.03], [0.0, 0.0, 13.04], [-9.99, -1.41, 13.04], [-9.99, -2.82, 15.04], [-3.99, -9.89, 15.04], [0.0, 0.0, 17.04], [-9.99, -1.41, 17.04], [-9.99, -2.82, 19.03], [-3.99, -9.89, 19.03], [0.0, 0.0, 21.03], [-9.99, -1.41, 21.03], [-9.99, -2.82, 23.03], [-3.99, -9.89, 23.03], [-7.98, 5.64, 25.02], [-9.98, -1.44, 25.05], [-9.98, -2.8, 27.12], [-3.99, -9.87, 27.02], [-7.99, 5.24, 28.6], [-9.98, -1.59, 29.28], [-9.08, -1.6, 50.79], [-9.58, -3.01, 48.63], [-4.58, -7.72, 48.62], [-10.08, -4.43, 46.46], [-9.07, -1.6, 43.79], [-3.58, -9.61, 41.69], [-2.58, -6.78, 41.69], [-10.07, -4.44, 39.59], [-9.08, -1.61, 36.79], [-9.62, -3.05, 34.65], [-4.59, -7.72, 34.79], [-10.11, -4.45, 32.46], [-7.08, 4.05, 50.79], [-7.58, 2.64, 48.63], [-2.58, -2.08, 48.62], [-8.08, 1.22, 46.46], [-7.07, 4.05, 43.79], [-1.58, -3.96, 41.69], [-0.58, -1.13, 41.69], [-8.07, 1.21, 39.59], [-7.11, 4.03, 36.8], [-7.59, 2.61, 34.64], [-2.6, -2.08, 34.81], [-8.11, 1.23, 32.44], [-5.08, -9.13, 50.79], [-1.59, 0.75, 48.63], [-4.58, 1.69, 48.62], [-2.09, -0.66, 46.46], [-5.08, -9.14, 43.79], [-3.58, -0.19, 41.69], [-6.57, -8.67, 41.69], [-2.08, -0.67, 39.59], [-5.06, -9.12, 36.97], [-1.62, 0.76, 34.82], [-4.61, 1.69, 34.78], [-2.13, -0.63, 32.66], [-7.08, -5.37, 50.79], [-7.58, -6.78, 48.63], [-10.57, -5.84, 48.62], [-8.08, -8.19, 46.46], [-7.07, -5.37, 43.79], [-5.58, 3.57, 41.69], [-8.57, -4.9, 41.69], [-8.07, -8.2, 39.59], [-7.12, -5.42, 36.98], [-7.59, -6.81, 34.79], [-10.59, -5.85, 34.65], [-8.08, -8.21, 32.62], [-3.08, -3.48, 50.79], [-3.58, -4.9, 48.63], [-6.58, -3.96, 48.62], [-4.08, -6.31, 46.46], [-3.08, -3.49, 43.79], [-5.58, -5.84, 41.69], [-4.57, -3.02, 41.69], [-4.08, -6.32, 39.59], [-3.09, -3.51, 36.95], [-3.6, -4.91, 34.78], [-6.6, -3.99, 34.84], [-4.12, -6.31, 32.61], [-5.08, 0.28, 50.79], [-5.58, -1.13, 48.63], [-8.58, -0.19, 48.62], [-6.08, -2.54, 46.46], [-5.08, 0.28, 43.79], [-7.57, -2.08, 41.69], [-6.57, 0.75, 41.69], [-6.08, -2.55, 39.59], [-5.09, 0.28, 36.95], [-5.61, -1.16, 34.82], [-8.6, -0.18, 34.63], [-6.13, -2.59, 32.67]], "relaxed_positions_A": [[-6.0, -3.23, 7.48], [-8.0, -4.42, 6.81], [-7.99, -5.63, 8.96], [-6.0, -1.4, 9.06], [-5.99, -2.84, 11.06], [-7.99, -4.26, 11.03], [-7.99, -5.65, 13.04], [-5.99, -1.41, 13.04], [-5.99, -2.82, 15.04], [-7.99, -4.24, 15.04], [-7.99, -5.65, 17.04], [-5.99, -1.41, 17.04], [-5.99, -2.82, 19.03], [-7.99, -4.24, 19.03], [-7.99, -5.65, 21.03], [-5.99, -1.41, 21.03], [-5.99, -2.82, 23.03], [-7.99, -4.24, 23.03], [-7.99, -5.66, 25.01], [-5.99, -1.43, 25.04], [-5.99, -2.81, 27.1], [-7.99, -4.23, 27.02], [-7.99, -6.05, 28.62], [-5.99, -1.57, 29.23], [-6.0, 2.42, 7.48], [-8.0, 1.23, 6.81], [-7.99, 0.01, 8.96], [-9.99, -7.05, 9.06], [-5.99, 2.81, 11.06], [-7.99, 1.39, 11.03], [-7.99, 0.0, 13.04], [-9.99, -7.06, 13.04], [-5.99, 2.82, 15.04], [-7.99, 1.41, 15.04], [-7.99, 0.0, 17.04], [-5.99, 4.24, 17.04], [-5.99, 2.82, 19.03], [-7.99, 1.41, 19.03], [-7.99, 0.0, 21.03], [-5.99, 4.24, 21.03], [-5.99, 2.82, 23.03], [-7.99, 1.41, 23.03], [-7.99, -0.01, 25.01], [-5.99, 4.22, 25.05], [-6.0, 2.85, 27.12], [-7.99, 1.43, 27.01], [-8.0, -0.39, 28.6], [-6.0, 4.05, 29.28], [-2.0, -3.23, 7.48], [-4.0, -4.42, 6.81], [-4.0, -5.63, 8.96], [-2.0, -1.4, 9.06], [-2.0, -2.84, 11.06], [-4.0, -4.26, 11.03], [-3.99, -5.65, 13.04], [-2.0, -1.41, 13.04], [-2.0, -2.82, 15.04], [-3.99, -4.24, 15.04], [-3.99, -5.65, 17.04], [-2.0, -1.41, 17.04], [-2.0, -2.82, 19.03], [-3.99, -4.24, 19.03], [-3.99, -5.65, 21.03], [-2.0, -1.41, 21.03], [-2.0, -2.82, 23.03], [-3.99, -4.24, 23.03], [-3.99, -5.67, 25.01], [-2.0, -1.43, 25.04], [-2.0, -2.81, 27.08], [-3.99, -4.23, 27.01], [-3.99, -6.05, 28.61], [-2.0, -1.61, 29.23], [-6.0, -8.88, 7.48], [-4.0, 1.23, 6.81], [-4.0, 0.01, 8.96], [-6.0, -7.05, 9.06], [-5.99, -8.49, 11.06], [-4.0, 1.39, 11.03], [-3.99, 0.0, 13.04], [-5.99, -7.06, 13.04], [-5.99, -8.47, 15.04], [-3.99, 1.41, 15.04], [-3.99, 0.0, 17.04], [-5.99, -7.06, 17.04], [-5.99, -8.47, 19.03], [-3.99, 1.41, 19.03], [-3.99, 0.0, 21.03], [-5.99, -7.06, 21.03], [-5.99, -8.47, 23.03], [-3.99, 1.41, 23.03], [-4.0, -0.01, 25.01], [-5.99, -7.08, 25.04], [-5.99, -8.44, 27.11], [-3.99, 1.44, 27.01], [-3.98, -0.4, 28.58], [-5.99, -7.25, 29.27], [-9.99, -3.23, 7.48], [-4.0, -10.07, 6.81], [-4.0, -11.28, 8.96], [-9.99, -1.4, 9.06], [-9.99, -2.84, 11.06], [-4.0, -9.91, 11.03], [0.0, 0.0, 13.04], [-9.99, -1.41, 13.04], [-9.99, -2.82, 15.04], [-3.99, -9.89, 15.04], [0.0, 0.0, 17.04], [-9.99, -1.41, 17.04], [-9.99, -2.82, 19.03], [-3.99, -9.89, 19.03], [0.0, 0.0, 21.03], [-9.99, -1.41, 21.03], [-9.99, -2.82, 23.03], [-3.99, -9.89, 23.03], [-7.99, 5.64, 25.02], [-9.98, -1.44, 25.05], [-9.98, -2.8, 27.12], [-4.0, -9.87, 27.02], [-7.99, 5.25, 28.6], [-9.98, -1.59, 29.28], [-9.09, -1.6, 50.77], [-9.59, -3.02, 48.6], [-4.6, -7.73, 48.6], [-10.09, -4.43, 46.44], [-9.09, -1.61, 43.76], [-3.6, -9.61, 41.66], [-2.59, -6.79, 41.66], [-10.09, -4.44, 39.57], [-9.08, -1.61, 36.76], [-9.61, -3.05, 34.63], [-4.6, -7.72, 34.77], [-10.11, -4.44, 32.46], [-7.1, 4.04, 50.77], [-7.6, 2.63, 48.6], [-2.6, -2.08, 48.6], [-8.1, 1.22, 46.44], [-7.09, 4.04, 43.76], [-1.6, -3.96, 41.66], [-0.6, -1.14, 41.66], [-8.09, 1.21, 39.57], [-7.11, 4.03, 36.77], [-7.59, 2.6, 34.62], [-2.6, -2.08, 34.79], [-8.11, 1.22, 32.43], [-5.1, -9.14, 50.77], [-1.6, 0.75, 48.6], [-4.6, 1.69, 48.6], [-2.1, -0.66, 46.44], [-5.09, -9.14, 43.76], [-3.6, -0.2, 41.66], [-6.59, -8.67, 41.66], [-2.1, -0.68, 39.57], [-5.06, -9.12, 36.93], [-1.62, 0.77, 34.8], [-4.61, 1.68, 34.76], [-2.12, -0.64, 32.65], [-7.1, -5.37, 50.77], [-7.6, -6.78, 48.6], [-10.59, -5.85, 48.6], [-8.1, -8.2, 46.44], [-7.09, -5.37, 43.76], [-5.59, 3.57, 41.66], [-8.59, -4.91, 41.66], [-8.09, -8.21, 39.57], [-7.13, -5.42, 36.94], [-7.59, -6.81, 34.77], [-10.58, -5.84, 34.63], [-8.09, -8.21, 32.61], [-3.1, -3.49, 50.77], [-3.6, -4.9, 48.6], [-6.6, -3.96, 48.6], [-4.1, -6.31, 46.44], [-3.1, -3.49, 43.76], [-5.59, -5.85, 41.66], [-4.59, -3.02, 41.66], [-4.1, -6.32, 39.57], [-3.09, -3.51, 36.92], [-3.6, -4.91, 34.76], [-6.6, -3.98, 34.81], [-4.11, -6.31, 32.6], [-5.1, 0.28, 50.77], [-5.6, -1.13, 48.6], [-8.59, -0.2, 48.6], [-6.1, -2.55, 46.44], [-5.09, 0.28, 43.76], [-7.59, -2.08, 41.66], [-6.59, 0.74, 41.66], [-6.09, -2.56, 39.57], [-5.1, 0.28, 36.92], [-5.62, -1.16, 34.79], [-8.59, -0.18, 34.61], [-6.12, -2.59, 32.65]], "largest_force_eV_per_A": 0.016}, "run_times": ["structure search with the learned potential PET-MAD and D3 (192 atoms): 305 s on 16 vCPUs (AMD EPYC).", "r²SCAN+rVV10 potentials and edges of a bulk crystal in our DFT code, 2 runs (2 to 8 atoms): 5 to 9 s each on 16 vCPUs (AMD EPYC, Intel Xeon).", "HSE06 band edges of a bulk crystal in our DFT code, 2 runs (2 to 8 atoms): 11 to 18 s each on 16 vCPUs (AMD EPYC, Intel Xeon).", "r²SCAN+rVV10 relaxation of a slab in our DFT code, 3 runs (72 to 192 atoms): 71 to 660 s each on 16 vCPUs (AMD EPYC).", "r²SCAN+rVV10 single point of a slab in our DFT code, 3 runs (72 to 192 atoms): 50 to 333 s each on 16 vCPUs (AMD EPYC)."]}